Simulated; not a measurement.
{"material": "F-43m SiC(110) on P4₂/mnm NiF₂(110)", "family": "junctions of semiconductors and insulators", "design": {"substrate": "NiF2", "film": "SiC", "fit": 1}, "method": "One abrupt interface between two stoichiometric slabs in vacuum, at 0 K, with the film strained to the substrate. Indices are on the axes of each space group's standard setting. Each crystal was relaxed beforehand in r²SCAN+rVV10 in VASP. The learned potential PET-MAD ranked its faces and endings, and with D3 chose the arrangement, and but for magnetic metals and some other magnets set the film's thinning and inner displacements and each slab's far face, which DFT holds as they are. r²SCAN+rVV10 in our DFT code (PAW, 480 eV, dipole correction) relaxed up to 6 Å on each side of the interface, and the same atoms of each slab alone, for up to three pairs of endings. The values are those of the pair with the highest work of separation less the cost of its two cuts, which is the potential's less what the bare slabs gain in DFT. Band edges are those of the unstrained bulk crystals in HSE06, plus any spin–orbit shift from r²SCAN in VASP, lined up by the atoms' potentials in each slab's middle, and followed to the interface along any field there.", "check_against_measurements": {"summary": "The valence offsets were compared with published measurements on 103 pairs, whatever face was measured, and the conduction offsets on 40, many of them derived from measured gaps. They were 0.91 and 0.93 eV off (root mean square). Half of the valence offsets were within 0.38 eV, but 19 missed by over 1 eV, and the worst by 3.9 eV. Sorted afterwards, those with a face that is said to be made neutral by a partly filled plane, or with a warning of a field, did no better than predicting no change, and those with a gap of over 6 eV were about 1.2 eV off. The work and the dipole are unchecked. About a fifth of the library was added after this comparison: most of its magnets, ordered alloys and semimetals, every crystal of over 24 atoms, and those with Pr, Nd or a noble gas.", "properties": {"valence offset": {"bar": "missed, with a mean error in a change of 0.92 eV, against a bar of 0.35 and 1.76 for predicting no change", "least_change_taken_as_resolved": "0.95 eV"}, "conduction offset": {"bar": "missed, with a mean error in a change of 0.70 eV, against a bar of 0.35 and 1.42 for predicting no change", "least_change_taken_as_resolved": "0.95 eV"}}}, "known_limit": "Our DFT code often warns that a k-mesh, which is shifted off Γ, lacks the crystal's symmetry. For 107 bulk crystals with that warning, the HSE06 gaps were within 0.1 eV of VASP's. Its effect on the slabs is untested.", "warnings": ["HSE06 can miss a magnet's gap by over 1 eV. It makes those of iron(III)'s and chromium(III)'s oxides too wide, and those of manganese(II)'s compounds too narrow.", "Nothing tests how far the two crystals would react in time, or whether this interface could be grown. Other faces, endings or oxygen contents can give very different values."], "caution": "Some of these results are doubtful; see the notes after them.", "substrate": {"formula": "NiF2", "space_group": "P4_2/mnm", "lattice_lengths_A": [4.618, 4.618, 3.058], "face": "(110)", "cells_in_the_ending": 1, "outer_planes_before_relaxing": "F, Ni₂F₂ at 1.3 Å, F at 2.6 Å", "on_the_relaxed_bare_face": "each element's outermost atom lies at a depth of 0.0 Å for F and 1.2 Å for Ni", "space_group_note": "The group is that without the spins. The cell was relaxed in a magnetic order of lower symmetry.", "hse06_gap_eV": 5.99, "r2scan_rvv10_gap_without_spin_orbit_coupling_eV": 3.04, "spin_orbit_coupling_included": false, "bare_ionisation_energy_eV": 9.38, "bare_electron_affinity_eV": 3.39}, "film": {"formula": "SiC", "space_group": "F-43m", "lattice_lengths_A": [4.35, 4.35, 4.35], "face": "(110)", "cells_in_the_ending": 1, "outer_planes_before_relaxing": "SiC, SiC at 1.5 Å", "on_the_relaxed_bare_face": "each element's outermost atom lies at a depth of 0.0 Å for C and 0.2 Å for Si", "note": "The lattice lengths are the unstrained crystal's, and the bare levels the strained film's.", "hse06_gap_eV": 2.22, "r2scan_rvv10_gap_without_spin_orbit_coupling_eV": 1.68, "spin_orbit_coupling_included": false, "bare_ionisation_energy_eV": 6.7, "bare_electron_affinity_eV": 4.47}, "fit": "3 cells of SiC(110) on 2 of NiF₂(110), with [1-10] along [001], in 39.9 Å² and 144 atoms; the film is strained by +0.1% and −0.6% in the plane and +0.1% along its normal", "values": {"valence_offset_eV": 2.34, "conduction_offset_eV": -1.43, "work_of_separation_J_per_m2": 1.6, "shortest_distance_across_A": 1.65, "interface_dipole_eV": -0.35, "alignment": "straddling (type I), with the lower conduction edge in SiC and the higher valence edge in SiC"}, "standard_errors": {}, "definitions": {"valence_offset_eV": "The film's valence edge less the substrate's.", "conduction_offset_eV": "The film's conduction edge less the substrate's.", "work_of_separation_J_per_m2": "The energy to part the interface into two relaxed slabs, with the film still strained.", "shortest_distance_across_A": "The shortest distance between an atom of the substrate and one of the film.", "interface_dipole_eV": "How far joining raises the film's levels against the substrate's, from where a common vacuum level puts them."}, "search": ["the learned potential PET-MAD, with D3's dispersion, relaxed 32 placings, and has a work of separation of 1.32 J/m² for this one", "NiF₂ ends, before relaxing and in one cell of its face, in F, Ni₂F₂ at 1.3 Å, F at 2.6 Å", "SiC ends, before relaxing and in one cell of its face, in SiC, SiC at 1.5 Å", "the potential has no spin, and was given Mg in place of Ni"], "other_endings": [], "bonding": "shortest distance across 1.65 Å (Si–F, the film's atom first); contacts within 1.17 times their covalent radii and 0.7 Å of both atoms' shortest: Si–F 5.0 per nm² at 1.65–1.75 Å, C–Ni 2.5 per nm² at 2.17 Å, Si–Ni 2.5 per nm² at 2.73 Å", "magnetism": ["bulk NiF₂ is antiferromagnetic, with 1.7 µB on Ni, which came lowest from 7 collinear starts in VASP's r²SCAN before it was relaxed, by 14 meV for each magnetic atom; longer and non-collinear orders weren't tried, and the real crystal's may differ", "in our DFT code's spheres, which differ from VASP's, its magnetic atoms nearest the interface have 1.6 to 1.7 µB on Ni, against 1.7 µB on Ni at the bare face; inside the slab they have 1.7 µB on Ni", "NiF₂'s cells are counted as magnetic ones, and its slab's moments needn't cancel", "with spins started as in the bulk, the joined cell has 0.4 µB, and its parts 0.0"], "moments_of_the_structures_atoms_bohr_magnetons": [-0.09, 1.66, -1.68, 0.04, 0.04, -0.02, -0.02, 1.7, -1.69, 0.03, 0.03, -0.04, -0.04, 1.7, -1.7, 0.04, 0.04, -0.04, -0.04, 1.7, -1.7, 0.04, 0.03, -0.03, -0.03, 1.69, -1.7, 0.04, 0.04, -0.04, -0.05, 1.55, -1.69, 0.03, 0.02, -0.05, -0.09, 1.66, -1.68, 0.04, 0.04, -0.02, -0.02, 1.7, -1.69, 0.03, 0.03, -0.04, -0.04, 1.7, -1.7, 0.04, 0.04, -0.03, -0.03, 1.7, -1.7, 0.04, 0.04, -0.04, -0.04, 1.71, -1.69, 0.03, 0.03, -0.03, -0.02, 1.68, -1.56, 0.03, 0.05, 0.03, 0.0, -0.0, 0.0, 0.0, 0.0, -0.0, -0.0, 0.0, 0.0, 0.0, -0.0, 0.0, 0.0, 0.0, -0.0, 0.0, 0.0, 0.0, 0.0, 0.02, -0.0, 0.0, -0.0, 0.22, -0.0, -0.0, -0.0, 0.0, 0.0, -0.0, -0.0, 0.0, 0.0, 0.0, -0.0, 0.0, 0.0, 0.0, -0.0, 0.0, 0.0, 0.0, -0.0, 0.01, 0.0, 0.01, -0.0, 0.05, -0.0, 0.0, -0.0, 0.0, -0.0, -0.0, -0.0, 0.0, -0.0, -0.0, -0.0, 0.0, -0.0, -0.0, -0.0, -0.0, -0.0, -0.0, -0.0, -0.0, -0.0, 0.0, -0.02, -0.02], "structure": {"cell_A": [[3.058, 0.0, 0.0], [0.0, 13.063, 0.0], [0.0, 0.0, 50.4]], "symbols": "F Ni Ni F F F F Ni Ni F F F F Ni Ni F F F F Ni Ni F F F F Ni Ni F F F F Ni Ni F F F F Ni Ni F F F F Ni Ni F F F F Ni Ni F F F F Ni Ni F F F F Ni Ni F F F F Ni Ni F F F Si C Si C Si C Si C Si C Si C Si C Si C Si C Si C Si C Si C Si C Si C Si C Si C Si C Si C Si C Si C Si C Si C Si C Si C Si C Si C Si C Si C Si C Si C Si C Si C Si C Si C Si C Si C", "substrate_atoms": 72, "positions_from_the_learned_potential_A": [[3.06, 0.0, 6.6], [3.06, 3.27, 7.99], [1.53, 13.06, 7.74], [1.53, 2.04, 7.78], [1.53, 4.5, 7.78], [0.0, 13.06, 9.14], [3.06, 3.27, 9.9], [0.0, 13.06, 11.11], [1.53, 3.26, 11.19], [1.53, 5.24, 11.15], [1.53, 1.29, 11.14], [0.0, 3.27, 12.43], [0.0, 0.0, 13.12], [0.0, 3.27, 14.41], [1.53, 0.0, 14.41], [1.53, 1.98, 14.41], [1.53, 4.55, 14.41], [0.0, 0.0, 15.7], [0.0, 3.27, 16.39], [0.0, 0.0, 17.67], [1.53, 3.27, 17.67], [1.53, 5.24, 17.67], [1.53, 1.29, 17.67], [0.0, 3.27, 18.96], [0.0, 0.0, 19.65], [3.06, 3.27, 20.9], [1.53, 13.06, 20.92], [1.53, 1.97, 20.98], [1.53, 4.54, 20.91], [3.06, 13.01, 22.22], [3.06, 3.31, 22.89], [3.06, 0.1, 24.17], [1.53, 3.33, 24.11], [1.53, 5.29, 24.05], [1.53, 1.35, 24.03], [0.0, 3.15, 25.47], [3.06, 6.53, 6.6], [3.06, 9.8, 7.99], [1.53, 6.53, 7.74], [1.53, 8.57, 7.78], [1.53, 11.03, 7.78], [0.0, 6.53, 9.14], [3.06, 9.8, 9.9], [0.0, 6.53, 11.11], [1.53, 9.8, 11.19], [1.53, 11.77, 11.15], [1.53, 7.82, 11.14], [0.0, 9.8, 12.43], [0.0, 6.53, 13.12], [0.0, 9.8, 14.41], [1.53, 6.53, 14.41], [1.53, 8.51, 14.41], [1.53, 11.09, 14.41], [0.0, 6.53, 15.7], [0.0, 9.8, 16.39], [0.0, 6.53, 17.67], [1.53, 9.8, 17.67], [1.53, 11.77, 17.67], [1.53, 7.82, 17.67], [0.0, 9.8, 18.96], [0.0, 6.53, 19.65], [0.0, 9.8, 20.99], [1.53, 6.52, 20.87], [1.53, 8.53, 21.03], [1.53, 11.08, 21.01], [0.0, 6.49, 22.1], [3.06, 9.97, 23.26], [0.0, 6.58, 23.99], [1.53, 9.8, 24.47], [1.53, 11.87, 24.44], [1.53, 7.89, 23.89], [0.01, 7.16, 25.8], [1.54, 6.25, 43.56], [0.01, 7.08, 43.8], [0.01, 8.2, 42.33], [1.54, 4.91, 42.29], [1.54, 6.03, 40.72], [0.01, 7.12, 40.75], [0.01, 8.2, 39.2], [1.54, 4.93, 39.2], [1.54, 6.02, 37.67], [0.01, 7.11, 37.67], [0.01, 8.2, 36.13], [1.54, 4.94, 36.13], [1.54, 6.02, 34.59], [0.01, 7.11, 34.59], [0.01, 8.2, 33.05], [1.54, 4.94, 33.05], [1.54, 6.03, 31.51], [0.01, 7.12, 31.52], [0.01, 8.21, 29.99], [1.54, 4.95, 29.99], [1.54, 6.04, 28.42], [0.01, 7.14, 28.47], [0.01, 8.28, 27.0], [1.54, 4.91, 27.01], [1.54, 1.89, 43.56], [0.01, 2.72, 43.8], [0.01, 3.84, 42.33], [1.54, 0.56, 42.29], [1.54, 1.67, 40.72], [0.01, 2.76, 40.75], [0.01, 3.84, 39.2], [1.54, 0.58, 39.2], [1.54, 1.67, 37.67], [0.01, 2.76, 37.67], [0.01, 3.84, 36.13], [1.54, 0.58, 36.13], [1.54, 1.67, 34.59], [0.01, 2.76, 34.59], [0.01, 3.84, 33.05], [1.54, 0.58, 33.05], [1.54, 1.67, 31.51], [0.01, 2.75, 31.51], [0.01, 3.86, 29.98], [1.54, 0.57, 29.96], [1.54, 1.7, 28.41], [0.01, 2.74, 28.42], [0.01, 4.05, 27.06], [1.54, 0.53, 26.9], [1.54, 10.6, 43.56], [0.01, 11.43, 43.8], [0.01, 12.55, 42.33], [1.54, 9.26, 42.29], [1.54, 10.38, 40.72], [0.01, 11.47, 40.75], [0.01, 12.55, 39.2], [1.54, 9.29, 39.2], [1.54, 10.38, 37.67], [0.01, 11.47, 37.67], [0.01, 12.55, 36.13], [1.54, 9.29, 36.13], [1.54, 10.38, 34.59], [0.01, 11.47, 34.59], [0.01, 12.55, 33.05], [1.54, 9.29, 33.05], [1.54, 10.37, 31.5], [0.01, 11.46, 31.52], [0.01, 12.54, 30.0], [1.54, 9.3, 29.95], [1.54, 10.34, 28.34], [0.01, 11.41, 28.43], [0.01, 12.77, 27.22], [1.54, 9.28, 26.78]], "relaxed_positions_A": [[3.06, 0.0, 6.6], [3.06, 3.27, 7.99], [1.53, 13.06, 7.74], [1.53, 2.04, 7.78], [1.53, 4.5, 7.78], [0.0, 13.06, 9.14], [3.06, 3.27, 9.9], [0.0, 13.06, 11.11], [1.53, 3.26, 11.19], [1.53, 5.24, 11.15], [1.53, 1.29, 11.14], [0.0, 3.27, 12.43], [0.0, 0.0, 13.12], [0.0, 3.27, 14.41], [1.53, 0.0, 14.41], [1.53, 1.98, 14.41], [1.53, 4.55, 14.41], [0.0, 0.0, 15.7], [0.0, 3.27, 16.39], [0.0, 0.0, 17.67], [1.53, 3.27, 17.67], [1.53, 5.24, 17.67], [1.53, 1.29, 17.67], [0.0, 3.27, 18.96], [0.0, 0.0, 19.65], [3.06, 3.23, 20.9], [1.53, 13.03, 20.98], [1.53, 1.95, 20.98], [1.53, 4.51, 20.86], [3.06, 12.99, 22.28], [3.06, 3.31, 22.88], [3.06, 0.04, 24.34], [1.53, 3.28, 24.11], [1.53, 5.26, 24.11], [1.53, 1.33, 24.07], [0.0, 3.17, 25.51], [3.06, 6.53, 6.6], [3.06, 9.8, 7.99], [1.53, 6.53, 7.74], [1.53, 8.57, 7.78], [1.53, 11.03, 7.78], [0.0, 6.53, 9.14], [3.06, 9.8, 9.9], [0.0, 6.53, 11.11], [1.53, 9.8, 11.19], [1.53, 11.77, 11.15], [1.53, 7.82, 11.14], [0.0, 9.8, 12.43], [0.0, 6.53, 13.12], [0.0, 9.8, 14.41], [1.53, 6.53, 14.41], [1.53, 8.51, 14.41], [1.53, 11.09, 14.41], [0.0, 6.53, 15.7], [0.0, 9.8, 16.39], [0.0, 6.53, 17.67], [1.53, 9.8, 17.67], [1.53, 11.77, 17.67], [1.53, 7.82, 17.67], [0.0, 9.8, 18.96], [0.0, 6.53, 19.65], [-0.0, 9.79, 21.09], [1.53, 6.5, 20.87], [1.53, 8.49, 21.05], [1.53, 11.05, 21.0], [0.0, 6.35, 22.09], [3.06, 9.93, 23.18], [0.0, 6.59, 23.97], [1.54, 9.79, 24.6], [1.53, 11.82, 24.54], [1.53, 7.86, 23.87], [0.01, 7.11, 25.82], [1.53, 6.32, 43.53], [0.0, 7.15, 43.77], [0.01, 8.27, 42.29], [1.53, 4.99, 42.26], [1.54, 6.1, 40.69], [0.01, 7.19, 40.71], [0.01, 8.27, 39.17], [1.54, 5.01, 39.17], [1.54, 6.1, 37.63], [0.01, 7.19, 37.63], [0.01, 8.27, 36.09], [1.54, 5.01, 36.09], [1.54, 6.1, 34.55], [0.01, 7.19, 34.55], [0.01, 8.27, 33.01], [1.54, 5.01, 33.02], [1.54, 6.11, 31.49], [0.01, 7.2, 31.49], [0.01, 8.3, 29.96], [1.54, 5.02, 29.97], [1.54, 6.14, 28.43], [0.01, 7.22, 28.45], [0.01, 8.33, 26.94], [1.54, 4.97, 27.02], [1.53, 1.97, 43.53], [0.0, 2.8, 43.77], [0.01, 3.92, 42.29], [1.53, 0.63, 42.26], [1.54, 1.75, 40.69], [0.01, 2.84, 40.71], [0.01, 3.92, 39.17], [1.54, 0.65, 39.17], [1.54, 1.74, 37.63], [0.01, 2.83, 37.63], [0.01, 3.92, 36.09], [1.54, 0.66, 36.09], [1.54, 1.74, 34.55], [0.01, 2.83, 34.55], [0.01, 3.92, 33.01], [1.54, 0.66, 33.02], [1.54, 1.73, 31.47], [0.01, 2.82, 31.48], [0.01, 3.93, 29.96], [1.54, 0.64, 29.92], [1.54, 1.76, 28.37], [0.01, 2.83, 28.4], [0.01, 4.05, 27.02], [1.54, 0.64, 26.9], [1.53, 10.68, 43.53], [0.0, 11.51, 43.77], [0.01, 12.63, 42.29], [1.53, 9.34, 42.26], [1.54, 10.46, 40.69], [0.01, 11.55, 40.71], [0.01, 12.63, 39.17], [1.54, 9.36, 39.17], [1.54, 10.45, 37.63], [0.01, 11.54, 37.63], [0.01, 12.63, 36.09], [1.54, 9.37, 36.09], [1.54, 10.45, 34.55], [0.01, 11.54, 34.55], [0.01, 12.63, 33.01], [1.54, 9.37, 33.02], [1.54, 10.45, 31.46], [0.01, 11.54, 31.47], [0.01, 12.61, 29.92], [1.54, 9.39, 29.9], [1.54, 10.42, 28.28], [0.01, 11.49, 28.33], [0.01, 12.82, 27.06], [1.54, 9.32, 26.72]], "largest_force_eV_per_A": 0.099}, "notes_on_the_results": {"warnings": ["The joined cell has next to no gap in r²SCAN, so the offsets depend on how the states there are filled.", "The joined cell has rearranged, moving an atom of F in NiF₂ by 2.7 Å, and another search could end elsewhere.", "The crystals have begun to react or mix, and the values include that. These atoms have lost at least half of their shortest bonds to their own crystal, and are bonded to the other: 1 F of NiF₂ (from Ni to Si)."]}, "run_times": ["structure search with the learned potential PET-MAD and D3 (144 atoms): 419 s on 16 vCPUs (AMD EPYC).", "r²SCAN+rVV10 potentials and edges of a bulk crystal in our DFT code, 2 runs (2 to 6 atoms): 6 s each on 16 vCPUs (AMD EPYC, Intel Xeon).", "HSE06 band edges of a bulk crystal in our DFT code, 2 runs (2 to 6 atoms): 8 to 16 s each on 16 vCPUs (Intel Xeon).", "r²SCAN+rVV10 relaxation of a slab in our DFT code, 3 runs (72 to 144 atoms): 43 to 3,637 s each on 16 vCPUs (Intel Xeon).", "r²SCAN+rVV10 single point of a slab in our DFT code, 3 runs (72 to 144 atoms): 33 to 998 s each on 16 vCPUs (Intel Xeon)."]}